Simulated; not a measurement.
{"material": "amorphous Si₆₅Mg₃₅ oxide", "family": "silicate, aluminate and oxynitride glasses", "design": {"Al": 0, "Mg": 35, "Sr": 0, "La": 0, "Y": 0, "Sc": 0, "Ta": 0, "Ti": 0, "nitrogen": 0}, "nominal_atomic_percent": {"Si": 24.53, "Mg": 13.21, "O": 62.26}, "method": "One small cell of this glass, which a learned potential quenched from the melt. r²SCAN in the DFT code relaxed the atoms without spin, in a cell whose volume the potential had set, and HSE06 was run on the result. A gap lies between a cell's highest filled and lowest empty levels at Γ, so tail and defect states count. The formation energy is from the elements' crystals and O₂ and N₂ molecules, with no correction. The quench is many orders of magnitude faster than any real melt's, and the glass has no hydrogen or pores, so a deposited film may be denser or lighter. This composition may crystallise or unmix when it is really melted.", "check_against_measurements": "None of these values has been checked against measurements.", "atoms_in_the_cell": {"Mg": 11, "O": 51, "Si": 20}, "shows_crystalline_order": false, "formation_energy_ev_per_atom": -2.914, "r2scan_gap_ev": 4.669, "hse06_gap_ev": 5.769, "relaxation": {"converged": true, "steps": 8, "energy_change_ev": -0.1, "largest_force_left_ev_per_angstrom": 0.018}, "structure_from_the_learned_potential": {"cubic_cell_side_angstrom": 10.362, "positions_angstrom": {"Mg": [[2.73, 3.753, 6.968], [7.355, 5.082, 6.968], [7.867, 3.38, 9.056], [3.798, 4.407, 1.943], [9.54, 3.719, 1.192], [6.393, 4.082, 2.018], [1.858, 4.811, 9.798], [7.341, 8.408, 7.508], [3.062, 1.613, 4.111], [7.698, 0.057, 5.334], [4.845, 9.539, 5.938]], "O": [[6.851, 8.606, 5.553], [0.271, 6.206, 9.333], [8.665, 3.591, 7.271], [7.311, 1.144, 8.951], [8.323, 4.459, 2.687], [0.883, 4.114, 6.777], [3.671, 2.51, 5.717], [6.243, 4.255, 8.467], [3.826, 5.268, 6.123], [1.137, 3.455, 0.558], [2.139, 7.986, 9.993], [5.325, 7.982, 3.622], [1.697, 7.909, 2.207], [6.159, 6.09, 5.514], [3.15, 10.099, 5.003], [0.972, 10.315, 6.572], [2.72, 1.283, 1.246], [5.24, 4.834, 0.489], [4.74, 6.318, 8.496], [5.048, 2.534, 1.798], [8.671, 7.528, 0.148], [9.478, 8.595, 2.409], [5.81, 9.599, 7.977], [3.472, 4.137, 8.846], [10.263, 6.29, 3.338], [5.012, 4.792, 3.515], [4.132, 7.875, 6.399], [9.969, 0.634, 8.817], [8.709, 9.745, 6.913], [9.949, 2.773, 4.941], [4.79, 10.301, 2.261], [5.883, 0.908, 5.436], [0.811, 8.565, 4.529], [8.586, 10.084, 0.491], [2.521, 3.166, 2.906], [4.194, 7.974, 1.275], [8.992, 5.105, 5.312], [8.785, 0.668, 3.917], [1.133, 0.814, 4.146], [5.117, 1.795, 7.749], [8.618, 4.885, 10.153], [2.212, 6.61, 7.75], [4.911, 0.717, 10.113], [5.929, 3.615, 5.782], [8.747, 2.346, 0.143], [6.811, 8.638, 1.636], [0.265, 8.505, 8.198], [8.147, 6.641, 8.093], [7.746, 6.812, 3.703], [2.668, 5.78, 0.981], [0.134, 2.159, 2.363]], "Si": [[9.807, 3.856, 6.156], [5.203, 2.167, 6.169], [5.098, 4.873, 5.108], [8.708, 0.922, 9.821], [8.378, 8.681, 1.224], [4.943, 4.822, 9.242], [1.255, 7.415, 8.782], [1.566, 9.896, 5.113], [5.756, 0.649, 8.721], [3.775, 6.614, 7.204], [10.14, 9.93, 7.593], [8.837, 5.59, 3.744], [10.052, 1.593, 3.867], [6.522, 7.401, 4.559], [1.654, 2.478, 1.724], [2.703, 7.382, 1.052], [0.372, 7.845, 3.119], [4.404, 1.181, 1.235], [5.285, 8.746, 2.17], [8.94, 6.298, 9.486]]}}, "structure_relaxed_by_dft": {"cubic_cell_side_angstrom": 10.362, "positions_angstrom": {"Mg": [[2.732, 3.738, 6.984], [7.338, 5.062, 7.0], [7.889, 3.319, 9.032], [3.744, 4.5, 1.986], [9.54, 3.68, 1.17], [6.359, 4.033, 2.049], [1.835, 4.794, 9.746], [7.315, 8.41, 7.526], [3.07, 1.652, 4.102], [7.694, 0.066, 5.332], [4.829, 9.558, 6.02]], "O": [[6.799, 8.617, 5.562], [0.262, 6.236, 9.333], [8.664, 3.592, 7.236], [7.327, 1.182, 8.882], [8.332, 4.479, 2.677], [0.884, 4.127, 6.844], [3.687, 2.537, 5.708], [6.261, 4.252, 8.522], [3.838, 5.266, 6.166], [1.132, 3.449, 0.536], [2.123, 8.046, 9.991], [5.311, 7.932, 3.601], [1.727, 7.942, 2.203], [6.161, 6.095, 5.54], [3.163, 10.126, 5.022], [0.941, 10.341, 6.52], [2.74, 1.307, 1.239], [5.203, 4.793, 0.532], [4.757, 6.314, 8.528], [5.079, 2.475, 1.891], [8.614, 7.358, 0.271], [9.5, 8.66, 2.363], [5.794, 9.625, 7.975], [3.48, 4.126, 8.853], [10.256, 6.334, 3.279], [4.988, 4.782, 3.559], [4.102, 7.884, 6.424], [9.973, 0.679, 8.757], [8.69, 9.729, 6.916], [10.028, 2.795, 4.946], [4.746, 10.244, 2.25], [5.88, 0.914, 5.452], [0.8, 8.604, 4.496], [8.542, 9.932, 0.279], [2.512, 3.202, 2.892], [4.216, 7.903, 1.237], [9.041, 5.127, 5.292], [8.811, 0.701, 3.949], [1.173, 0.835, 4.107], [5.088, 1.813, 7.753], [8.673, 4.799, 10.092], [2.234, 6.596, 7.811], [4.978, 0.749, 10.136], [5.955, 3.626, 5.819], [8.732, 2.261, 0.177], [6.809, 8.66, 1.66], [0.277, 8.53, 8.179], [8.123, 6.64, 8.129], [7.755, 6.835, 3.726], [2.622, 5.796, 0.935], [0.138, 2.167, 2.354]], "Si": [[9.836, 3.874, 6.154], [5.204, 2.176, 6.173], [5.098, 4.875, 5.148], [8.705, 0.886, 9.767], [8.364, 8.635, 1.205], [4.944, 4.812, 9.277], [1.248, 7.437, 8.784], [1.576, 9.922, 5.08], [5.764, 0.679, 8.715], [3.787, 6.618, 7.251], [10.134, 9.942, 7.561], [8.852, 5.614, 3.73], [10.085, 1.607, 3.861], [6.503, 7.401, 4.569], [1.664, 2.494, 1.713], [2.689, 7.395, 1.016], [0.38, 7.886, 3.085], [4.42, 1.166, 1.25], [5.267, 8.705, 2.156], [8.931, 6.251, 9.495]]}}, "run_times": ["a learned potential's quench at 7 K/ps in LAMMPS, 4 melts to a run, 4 runs (400 atoms): 3,318 to 5,783 s each on 4 vCPUs (AMD EPYC, Intel Xeon).", "a learned potential's quench of 6 small cells in LAMMPS (82 atoms): 299 s on 4 vCPUs (AMD EPYC).", "r²SCAN relaxation, 6 runs (80 to 82 atoms): 14 to 59 s each on 16 vCPUs (AMD EPYC, Intel Xeon).", "r²SCAN single point, 6 runs (80 to 82 atoms): 4 to 10 s each on 16 vCPUs (AMD EPYC).", "HSE06 single point, 6 runs (80 to 82 atoms): 12 to 22 s each on 16 vCPUs (AMD EPYC)."]}